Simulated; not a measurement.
{"series": "The cleavage of wurtzite AlN", "what_changes": "the plane", "about": "These values are gathered from the members' own records, and the series may have further members that aren't given here. A pair of members is compared in the methods that have both. The methods disagree on it if two put it in opposite orders, each by more than any stated margin, and it's otherwise too close to tell if one is within that margin. Signs are counted likewise. A percentage is null where the mean size is within the margin. Agreement between methods doesn't show that they're right.", "quantities": [{"quantity": "the lowest relaxed work of separation, in J/m²", "methods_and_checks": ["The work of separation is the energy to part the crystal at a cut, per unit area, and so is the sum of the two new faces' energies. The rigid one moves the two sides apart with no atom relaxed, and the traction is its slope with the opening. r²SCAN relaxed a member in VASP 6.6.1 (a patched build), and any other functional is a single point on its structures, strained to its own lattice but for HSE06 and r²SCAN+rVV10. On the cases calculated so far, the main method missed its check against published measurements, most of them taken from abstracts or at second hand: Griffith's toughness was off by 31% (0.18 MPa√m) at the median of 37 measured planes of brittle crystals, and too low in 25, and the order was right in 92% of the pairs whose measurements differ by over 30%. The plane of lowest toughness was one that is seen to cleave most readily in 36 of 47 crystals."], "members": [{"member": "(0 0 0 1)", "note": "HSE06 ended with another total moment than r²SCAN's, so its value may be another state's. The narrow slab's relaxation reaches its held middle, whose bonds changed by up to 1.0% and whose forces reach 0.8 eV/Å. So a thicker slab may give a lower work. The narrow slab relaxed without the dipole correction, though its faces' levels differ by 1.6 eV. With it its ions would move a little, and those levels with them. The cut's two faces differ, and charge or a field can pass between them through so thin a slab. The work may then depend on its thickness. The rigid cut has no gap, as is usual for a polar cut, whose work may be much lower with a stepped cut in a larger cell than was searched. The wider slab relaxed without the dipole correction, though its faces' levels differ by 2.5 eV. With it its ions would move a little, and those levels with them.", "r2SCAN": 6.01, "PBEsol": 5.73, "r2SCAN+rVV10": 6.41, "HSE06": 5.9}, {"member": "(1 0 -1 0)", "r2SCAN": 4.85, "PBEsol": 4.7, "r2SCAN+rVV10": 5.25, "HSE06": 4.67}, {"member": "(1 0 -1 1)", "note": "The clean slab's relaxation reaches its held middle, whose bonds changed by up to 1.2% and whose forces reach 0.6 eV/Å. So a thicker slab may give a lower work. The cut's two faces differ, and charge or a field can pass between them through so thin a slab. The work may then depend on its thickness. The rigid cut has no gap, as is usual for a polar cut, whose work may be much lower with a stepped cut in a larger cell than was searched.", "r2SCAN": 6.9, "PBEsol": 6.66, "r2SCAN+rVV10": 7.29, "HSE06": 6.94}, {"member": "(0 1 -1 2)", "note": "The narrow slab's relaxation reaches its held middle, whose bonds changed by up to 1.0% and whose forces reach 0.7 eV/Å. So a thicker slab may give a lower work. The cut's two faces differ, and charge or a field can pass between them through so thin a slab. The work may then depend on its thickness. The rigid cut has no gap, as is usual for a polar cut, whose work may be much lower with a stepped cut in a larger cell than was searched. The wider slab's relaxation reaches its held middle, whose bonds changed by up to 0.6% and whose forces reach 0.5 eV/Å. So a thicker slab may give a lower work.", "r2SCAN": 6.36, "PBEsol": 6.01, "r2SCAN+rVV10": 6.77, "HSE06": 6.16}, {"member": "(1 1 -2 0)", "r2SCAN": 5.07, "PBEsol": 4.84, "r2SCAN+rVV10": 5.47, "HSE06": 4.88}, {"member": "(1 1 -2 2)", "note": "No wider cell was searched. The clean slab's relaxation reaches its held middle, whose bonds changed by up to 1.3% and whose forces reach 0.7 eV/Å. So a thicker slab may give a lower work. The clean slab relaxed without the dipole correction, though its faces' levels differ by 1.5 eV. With it its ions would move a little, and those levels with them. The cut's two faces differ, and charge or a field can pass between them through so thin a slab. The work may then depend on its thickness. The rigid cut has no gap, as is usual for a polar cut, whose work may be much lower with a stepped cut in a larger cell than was searched.", "r2SCAN": 7.62, "PBEsol": 7.27, "r2SCAN+rVV10": 8.02, "HSE06": 7.57}, {"member": "(1 0 -1 4)", "note": "No wider cell was searched. From either of two starts, a single point for PBEsol's value kept under half the moments of the state that it repeats, so it may be another magnetic state's. Even in the plane's own cell, the clean faces are a reconstruction that the search found, and which may need heat to form. Relaxed as they were cut, their work without spin is 0.80 J/m², or 13%, higher. The cut's two faces differ, and charge or a field can pass between them through so thin a slab. The work may then depend on its thickness. The rigid cut has no gap, as is usual for a polar cut, whose work may be much lower with a stepped cut in a larger cell than was searched.", "r2SCAN": 6.1, "PBEsol": 5.8, "r2SCAN+rVV10": 6.51, "HSE06": 5.95}], "agreement": {"margin": 0.03, "all methods": {"on_each_member's_sign": {"agree": 7, "disagree": 0}, "on_each_pair's_order": {"agree": 21, "disagree": 0}}, "PBEsol against r2SCAN": {"on_each_member's_sign": {"agree": 7, "disagree": 0}, "on_each_pair's_order": {"agree": 21, "disagree": 0}, "mean_difference": -0.271, "mean_absolute_difference_as_percent_of_the_mean_size": 4.4, "mean_absolute_difference_in_changes_between_members_as_percent_of_their_mean_size": 7.3}, "r2SCAN+rVV10 against r2SCAN": {"on_each_member's_sign": {"agree": 7, "disagree": 0}, "on_each_pair's_order": {"agree": 21, "disagree": 0}, "mean_difference": 0.401, "mean_absolute_difference_as_percent_of_the_mean_size": 6.5, "mean_absolute_difference_in_changes_between_members_as_percent_of_their_mean_size": 0.6}, "HSE06 against r2SCAN": {"on_each_member's_sign": {"agree": 7, "disagree": 0}, "on_each_pair's_order": {"agree": 21, "disagree": 0}, "mean_difference": -0.12, "mean_absolute_difference_as_percent_of_the_mean_size": 2.1, "mean_absolute_difference_in_changes_between_members_as_percent_of_their_mean_size": 8.7}}}, {"quantity": "the rigid work of separation, in J/m²", "methods_and_checks": ["The work of separation is the energy to part the crystal at a cut, per unit area, and so is the sum of the two new faces' energies. The rigid one moves the two sides apart with no atom relaxed, and the traction is its slope with the opening. r²SCAN relaxed a member in VASP 6.6.1 (a patched build), and any other functional is a single point on its structures, strained to its own lattice but for HSE06 and r²SCAN+rVV10. On the cases calculated so far, the main method missed its check against published measurements, most of them taken from abstracts or at second hand: Griffith's toughness was off by 31% (0.18 MPa√m) at the median of 37 measured planes of brittle crystals, and too low in 25, and the order was right in 92% of the pairs whose measurements differ by over 30%. The plane of lowest toughness was one that is seen to cleave most readily in 36 of 47 crystals."], "members": [{"member": "(0 0 0 1)", "note": "HSE06 ended with another total moment than r²SCAN's, so its value may be another state's. The narrow slab's relaxation reaches its held middle, whose bonds changed by up to 1.0% and whose forces reach 0.8 eV/Å. So a thicker slab may give a lower work. The narrow slab relaxed without the dipole correction, though its faces' levels differ by 1.6 eV. With it its ions would move a little, and those levels with them. The cut's two faces differ, and charge or a field can pass between them through so thin a slab. The work may then depend on its thickness. The rigid cut has no gap, as is usual for a polar cut, whose work may be much lower with a stepped cut in a larger cell than was searched. The wider slab relaxed without the dipole correction, though its faces' levels differ by 2.5 eV. With it its ions would move a little, and those levels with them.", "r2SCAN": 7.96, "PBEsol": 7.7, "r2SCAN+rVV10": 8.34}, {"member": "(1 0 -1 0)", "r2SCAN": 6.01, "PBEsol": 5.67, "r2SCAN+rVV10": 6.37}, {"member": "(1 0 -1 1)", "note": "The clean slab's relaxation reaches its held middle, whose bonds changed by up to 1.2% and whose forces reach 0.6 eV/Å. So a thicker slab may give a lower work. The cut's two faces differ, and charge or a field can pass between them through so thin a slab. The work may then depend on its thickness. The rigid cut has no gap, as is usual for a polar cut, whose work may be much lower with a stepped cut in a larger cell than was searched.", "r2SCAN": 8.69, "PBEsol": 8.31, "r2SCAN+rVV10": 9.03}, {"member": "(0 1 -1 2)", "note": "The narrow slab's relaxation reaches its held middle, whose bonds changed by up to 1.0% and whose forces reach 0.7 eV/Å. So a thicker slab may give a lower work. The cut's two faces differ, and charge or a field can pass between them through so thin a slab. The work may then depend on its thickness. The rigid cut has no gap, as is usual for a polar cut, whose work may be much lower with a stepped cut in a larger cell than was searched. The wider slab's relaxation reaches its held middle, whose bonds changed by up to 0.6% and whose forces reach 0.5 eV/Å. So a thicker slab may give a lower work.", "r2SCAN": 9.09, "PBEsol": 8.76, "r2SCAN+rVV10": 9.49}, {"member": "(1 1 -2 0)", "r2SCAN": 6.03, "PBEsol": 5.71, "r2SCAN+rVV10": 6.41}, {"member": "(1 1 -2 2)", "note": "No wider cell was searched. The clean slab's relaxation reaches its held middle, whose bonds changed by up to 1.3% and whose forces reach 0.7 eV/Å. So a thicker slab may give a lower work. The clean slab relaxed without the dipole correction, though its faces' levels differ by 1.5 eV. With it its ions would move a little, and those levels with them. The cut's two faces differ, and charge or a field can pass between them through so thin a slab. The work may then depend on its thickness. The rigid cut has no gap, as is usual for a polar cut, whose work may be much lower with a stepped cut in a larger cell than was searched.", "r2SCAN": 8.88, "PBEsol": 8.58, "r2SCAN+rVV10": 9.27}, {"member": "(1 0 -1 4)", "note": "No wider cell was searched. From either of two starts, a single point for PBEsol's value kept under half the moments of the state that it repeats, so it may be another magnetic state's. Even in the plane's own cell, the clean faces are a reconstruction that the search found, and which may need heat to form. Relaxed as they were cut, their work without spin is 0.80 J/m², or 13%, higher. The cut's two faces differ, and charge or a field can pass between them through so thin a slab. The work may then depend on its thickness. The rigid cut has no gap, as is usual for a polar cut, whose work may be much lower with a stepped cut in a larger cell than was searched.", "r2SCAN": 8.07, "PBEsol": 7.68, "r2SCAN+rVV10": 8.44}], "agreement": {"margin": 0.03, "all methods": {"on_each_member's_sign": {"agree": 7, "disagree": 0}, "on_each_pair's_order": {"agree": 19, "disagree": 0, "too_close_to_tell": 2}}, "PBEsol against r2SCAN": {"on_each_member's_sign": {"agree": 7, "disagree": 0}, "on_each_pair's_order": {"agree": 19, "disagree": 0, "too_close_to_tell": 2}, "mean_difference": -0.331, "mean_absolute_difference_as_percent_of_the_mean_size": 4.2, "mean_absolute_difference_in_changes_between_members_as_percent_of_their_mean_size": 3.6}, "r2SCAN+rVV10 against r2SCAN": {"on_each_member's_sign": {"agree": 7, "disagree": 0}, "on_each_pair's_order": {"agree": 20, "disagree": 0, "too_close_to_tell": 1}, "mean_difference": 0.374, "mean_absolute_difference_as_percent_of_the_mean_size": 4.8, "mean_absolute_difference_in_changes_between_members_as_percent_of_their_mean_size": 1.6}}}, {"quantity": "the peak of the rigid traction, in GPa", "methods_and_checks": ["The work of separation is the energy to part the crystal at a cut, per unit area, and so is the sum of the two new faces' energies. The rigid one moves the two sides apart with no atom relaxed, and the traction is its slope with the opening. r²SCAN relaxed a member in VASP 6.6.1 (a patched build), and any other functional is a single point on its structures, strained to its own lattice but for HSE06 and r²SCAN+rVV10. On the cases calculated so far, the main method missed its check against published measurements, most of them taken from abstracts or at second hand: Griffith's toughness was off by 31% (0.18 MPa√m) at the median of 37 measured planes of brittle crystals, and too low in 25, and the order was right in 92% of the pairs whose measurements differ by over 30%. The plane of lowest toughness was one that is seen to cleave most readily in 36 of 47 crystals."], "members": [{"member": "(0 0 0 1)", "note": "HSE06 ended with another total moment than r²SCAN's, so its value may be another state's. The narrow slab's relaxation reaches its held middle, whose bonds changed by up to 1.0% and whose forces reach 0.8 eV/Å. So a thicker slab may give a lower work. The narrow slab relaxed without the dipole correction, though its faces' levels differ by 1.6 eV. With it its ions would move a little, and those levels with them. The cut's two faces differ, and charge or a field can pass between them through so thin a slab. The work may then depend on its thickness. The rigid cut has no gap, as is usual for a polar cut, whose work may be much lower with a stepped cut in a larger cell than was searched. The wider slab relaxed without the dipole correction, though its faces' levels differ by 2.5 eV. With it its ions would move a little, and those levels with them.", "r2SCAN": 51.2, "PBEsol": 48.2, "r2SCAN+rVV10": 51.9}, {"member": "(1 0 -1 0)", "r2SCAN": 44.5, "PBEsol": 42.1, "r2SCAN+rVV10": 45.4}, {"member": "(1 0 -1 1)", "note": "The clean slab's relaxation reaches its held middle, whose bonds changed by up to 1.2% and whose forces reach 0.6 eV/Å. So a thicker slab may give a lower work. The cut's two faces differ, and charge or a field can pass between them through so thin a slab. The work may then depend on its thickness. The rigid cut has no gap, as is usual for a polar cut, whose work may be much lower with a stepped cut in a larger cell than was searched.", "r2SCAN": 56.4, "PBEsol": 52.9, "r2SCAN+rVV10": 57.2}, {"member": "(0 1 -1 2)", "note": "The narrow slab's relaxation reaches its held middle, whose bonds changed by up to 1.0% and whose forces reach 0.7 eV/Å. So a thicker slab may give a lower work. The cut's two faces differ, and charge or a field can pass between them through so thin a slab. The work may then depend on its thickness. The rigid cut has no gap, as is usual for a polar cut, whose work may be much lower with a stepped cut in a larger cell than was searched. The wider slab's relaxation reaches its held middle, whose bonds changed by up to 0.6% and whose forces reach 0.5 eV/Å. So a thicker slab may give a lower work.", "r2SCAN": 61.3, "PBEsol": 57.3, "r2SCAN+rVV10": 62.0}, {"member": "(1 1 -2 0)", "r2SCAN": 45.9, "PBEsol": 43.3, "r2SCAN+rVV10": 46.7}, {"member": "(1 1 -2 2)", "note": "No wider cell was searched. The clean slab's relaxation reaches its held middle, whose bonds changed by up to 1.3% and whose forces reach 0.7 eV/Å. So a thicker slab may give a lower work. The clean slab relaxed without the dipole correction, though its faces' levels differ by 1.5 eV. With it its ions would move a little, and those levels with them. The cut's two faces differ, and charge or a field can pass between them through so thin a slab. The work may then depend on its thickness. The rigid cut has no gap, as is usual for a polar cut, whose work may be much lower with a stepped cut in a larger cell than was searched.", "r2SCAN": 60.2, "PBEsol": 56.2, "r2SCAN+rVV10": 60.8}, {"member": "(1 0 -1 4)", "note": "No wider cell was searched. From either of two starts, a single point for PBEsol's value kept under half the moments of the state that it repeats, so it may be another magnetic state's. Even in the plane's own cell, the clean faces are a reconstruction that the search found, and which may need heat to form. Relaxed as they were cut, their work without spin is 0.80 J/m², or 13%, higher. The cut's two faces differ, and charge or a field can pass between them through so thin a slab. The work may then depend on its thickness. The rigid cut has no gap, as is usual for a polar cut, whose work may be much lower with a stepped cut in a larger cell than was searched.", "r2SCAN": 53.1, "PBEsol": 49.8, "r2SCAN+rVV10": 53.8}], "agreement": {"margin": 0.3, "all methods": {"on_each_member's_sign": {"agree": 7, "disagree": 0}, "on_each_pair's_order": {"agree": 21, "disagree": 0}}, "PBEsol against r2SCAN": {"on_each_member's_sign": {"agree": 7, "disagree": 0}, "on_each_pair's_order": {"agree": 21, "disagree": 0}, "mean_difference": -3.26, "mean_absolute_difference_as_percent_of_the_mean_size": 6.1, "mean_absolute_difference_in_changes_between_members_as_percent_of_their_mean_size": 9.6}, "r2SCAN+rVV10 against r2SCAN": {"on_each_member's_sign": {"agree": 7, "disagree": 0}, "on_each_pair's_order": {"agree": 21, "disagree": 0}, "mean_difference": 0.743, "mean_absolute_difference_as_percent_of_the_mean_size": 1.4, "mean_absolute_difference_in_changes_between_members_as_percent_of_their_mean_size": 1.4}}}, {"quantity": "Griffith's toughness at its least, in MPa√m", "methods_and_checks": ["The work of separation is the energy to part the crystal at a cut, per unit area, and so is the sum of the two new faces' energies. The rigid one moves the two sides apart with no atom relaxed, and the traction is its slope with the opening. r²SCAN relaxed a member in VASP 6.6.1 (a patched build), and any other functional is a single point on its structures, strained to its own lattice but for HSE06 and r²SCAN+rVV10. On the cases calculated so far, the main method missed its check against published measurements, most of them taken from abstracts or at second hand: Griffith's toughness was off by 31% (0.18 MPa√m) at the median of 37 measured planes of brittle crystals, and too low in 25, and the order was right in 92% of the pairs whose measurements differ by over 30%. The plane of lowest toughness was one that is seen to cleave most readily in 36 of 47 crystals."], "members": [{"member": "(0 0 0 1)", "note": "HSE06 ended with another total moment than r²SCAN's, so its value may be another state's. The narrow slab's relaxation reaches its held middle, whose bonds changed by up to 1.0% and whose forces reach 0.8 eV/Å. So a thicker slab may give a lower work. The narrow slab relaxed without the dipole correction, though its faces' levels differ by 1.6 eV. With it its ions would move a little, and those levels with them. The cut's two faces differ, and charge or a field can pass between them through so thin a slab. The work may then depend on its thickness. The rigid cut has no gap, as is usual for a polar cut, whose work may be much lower with a stepped cut in a larger cell than was searched. The wider slab relaxed without the dipole correction, though its faces' levels differ by 2.5 eV. With it its ions would move a little, and those levels with them.", "r2SCAN": 1.44}, {"member": "(1 0 -1 0)", "r2SCAN": 1.32}, {"member": "(1 0 -1 1)", "note": "The clean slab's relaxation reaches its held middle, whose bonds changed by up to 1.2% and whose forces reach 0.6 eV/Å. So a thicker slab may give a lower work. The cut's two faces differ, and charge or a field can pass between them through so thin a slab. The work may then depend on its thickness. The rigid cut has no gap, as is usual for a polar cut, whose work may be much lower with a stepped cut in a larger cell than was searched.", "r2SCAN": 1.56}, {"member": "(0 1 -1 2)", "note": "The narrow slab's relaxation reaches its held middle, whose bonds changed by up to 1.0% and whose forces reach 0.7 eV/Å. So a thicker slab may give a lower work. The cut's two faces differ, and charge or a field can pass between them through so thin a slab. The work may then depend on its thickness. The rigid cut has no gap, as is usual for a polar cut, whose work may be much lower with a stepped cut in a larger cell than was searched. The wider slab's relaxation reaches its held middle, whose bonds changed by up to 0.6% and whose forces reach 0.5 eV/Å. So a thicker slab may give a lower work.", "r2SCAN": 1.48}, {"member": "(1 1 -2 0)", "r2SCAN": 1.34}, {"member": "(1 1 -2 2)", "note": "No wider cell was searched. The clean slab's relaxation reaches its held middle, whose bonds changed by up to 1.3% and whose forces reach 0.7 eV/Å. So a thicker slab may give a lower work. The clean slab relaxed without the dipole correction, though its faces' levels differ by 1.5 eV. With it its ions would move a little, and those levels with them. The cut's two faces differ, and charge or a field can pass between them through so thin a slab. The work may then depend on its thickness. The rigid cut has no gap, as is usual for a polar cut, whose work may be much lower with a stepped cut in a larger cell than was searched.", "r2SCAN": 1.63}, {"member": "(1 0 -1 4)", "note": "No wider cell was searched. From either of two starts, a single point for PBEsol's value kept under half the moments of the state that it repeats, so it may be another magnetic state's. Even in the plane's own cell, the clean faces are a reconstruction that the search found, and which may need heat to form. Relaxed as they were cut, their work without spin is 0.80 J/m², or 13%, higher. The cut's two faces differ, and charge or a field can pass between them through so thin a slab. The work may then depend on its thickness. The rigid cut has no gap, as is usual for a polar cut, whose work may be much lower with a stepped cut in a larger cell than was searched.", "r2SCAN": 1.44}]}]}